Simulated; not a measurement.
{"series": "Wet etching by HF₂⁻ with NH₄⁺, with 3 further water molecules: Si–SiH₃, with OH or SiH₃ on the centre", "what_changes": "the number of SiH₃ groups on the centre", "about": "These values are gathered from the members' own records, and the series may have further members that aren't given here. A pair of members is compared in the methods that have both. The methods disagree on it if two put it in opposite orders, each by more than any stated margin, and it's otherwise too close to tell if one is within that margin. Signs are counted likewise. A percentage is null where the mean size is within the margin. Agreement between methods doesn't show that they're right.", "quantities": [{"quantity": "the free-energy barrier at 25 °C, in kJ/mol, as the largest rise from the separate reactants, their complex or an intermediate", "methods_and_checks": ["Each cluster is a free molecule, whose name gives the bond that breaks after a dash, or as atoms 1 and 2 of its SMILES, and one step's rate isn't a film's etch rate. The functionals' values are def2-TZVPD single points by PySCF 2.15.1, in SMD water unless another continuum is named, on B3LYP-D4's structures, which a learned potential proposed, and with B3LYP-D4's vibrations. Any CCSD(T) is Psi4 1.11's DLPNO, with MP2's correction to the basis limit and ωB97M-V's solvation. The separate reactants are the cluster alone, and the etchant with its waters, each at 1 mol/L but for water, which is pure. Every method's barrier is along the path whose top is the lowest found by ωB97M-V, though it may start from a minimum beside that path, and every method's highest free energy is on that same path, which needn't be the lowest by the other methods. These calculations missed their check against measurements. ωB97M-V's barriers are 13 kJ/mol (17%) off on average for molecules in water, and order 49 of 53 clearly different pairs rightly, but its differences are about as far off as the measured ones are large. Against films' etch rates it's 27 kJ/mol (30%) off for Si, Ge and their compounds, and 44 (54%) too low for metals' oxides. It orders only 24 of 35 clear pairs of films rightly, and wrongly makes nitride faster than silica in dilute HF, and Ge slower than Si in H₂O₂.", "The etchant's parts start together, and the cost of bringing them together from a dilute bath is left out."], "members": [{"member": "Si(OH)₃–SiH₃", "note": "Associative. Its zero leaves out the coming together of HF₂⁻ and NH₄⁺ from a dilute bath, whose free energy is +11 kJ/mol by ωB97M-V at 1 mol/L, from three waters round each.", "ωB97M-V": 73.9, "PBE0-D3(BJ)": 81.7, "r²SCAN-D4": 71.6, "LC-ωPBE-D3(BJ)": 99.4, "ωB97M-V in C-PCM": 83.0}, {"member": "Si(SiH₃)(OH)₂–SiH₃", "note": "Associative. Its zero leaves out the coming together of HF₂⁻ and NH₄⁺ from a dilute bath, whose free energy is +11 kJ/mol by ωB97M-V at 1 mol/L, from three waters round each.", "ωB97M-V": 53.9, "PBE0-D3(BJ)": 59.2, "r²SCAN-D4": 53.0, "LC-ωPBE-D3(BJ)": 74.6, "ωB97M-V in C-PCM": 53.1}, {"member": "Si(SiH₃)₂(OH)–SiH₃", "note": "Associative. Its zero leaves out the coming together of HF₂⁻ and NH₄⁺ from a dilute bath, whose free energy is +11 kJ/mol by ωB97M-V at 1 mol/L, from three waters round each.", "ωB97M-V": 87.5, "PBE0-D3(BJ)": 91.2, "LC-ωPBE-D3(BJ)": 105.4, "ωB97M-V in C-PCM": 89.2}, {"member": "Si(SiH₃)₃–SiH₃", "note": "Direct. Its zero leaves out the coming together of HF₂⁻ and NH₄⁺ from a dilute bath, whose free energy is +11 kJ/mol by ωB97M-V at 1 mol/L, from three waters round each.", "ωB97M-V": 135.7, "PBE0-D3(BJ)": 145.7, "r²SCAN-D4": 143.4, "LC-ωPBE-D3(BJ)": 153.3, "ωB97M-V in C-PCM": 143.4}]}, {"quantity": "the path's highest free energy above the separate reactants at 25 °C, in kJ/mol", "methods_and_checks": ["Each cluster is a free molecule, whose name gives the bond that breaks after a dash, or as atoms 1 and 2 of its SMILES, and one step's rate isn't a film's etch rate. The functionals' values are def2-TZVPD single points by PySCF 2.15.1, in SMD water unless another continuum is named, on B3LYP-D4's structures, which a learned potential proposed, and with B3LYP-D4's vibrations. Any CCSD(T) is Psi4 1.11's DLPNO, with MP2's correction to the basis limit and ωB97M-V's solvation. The separate reactants are the cluster alone, and the etchant with its waters, each at 1 mol/L but for water, which is pure. Every method's barrier is along the path whose top is the lowest found by ωB97M-V, though it may start from a minimum beside that path, and every method's highest free energy is on that same path, which needn't be the lowest by the other methods. These calculations missed their check against measurements. ωB97M-V's barriers are 13 kJ/mol (17%) off on average for molecules in water, and order 49 of 53 clearly different pairs rightly, but its differences are about as far off as the measured ones are large. Against films' etch rates it's 27 kJ/mol (30%) off for Si, Ge and their compounds, and 44 (54%) too low for metals' oxides. It orders only 24 of 35 clear pairs of films rightly, and wrongly makes nitride faster than silica in dilute HF, and Ge slower than Si in H₂O₂.", "The etchant's parts start together, and the cost of bringing them together from a dilute bath is left out."], "members": [{"member": "Si(OH)₃–SiH₃", "ωB97M-V": 73.9, "PBE0-D3(BJ)": 81.7, "r²SCAN-D4": 71.6, "LC-ωPBE-D3(BJ)": 99.4, "ωB97M-V in C-PCM": 83.0}, {"member": "Si(SiH₃)(OH)₂–SiH₃", "ωB97M-V": 53.9, "PBE0-D3(BJ)": 59.2, "r²SCAN-D4": 53.0, "LC-ωPBE-D3(BJ)": 74.6, "ωB97M-V in C-PCM": 53.1}, {"member": "Si(SiH₃)₂(OH)–SiH₃", "ωB97M-V": 87.5, "PBE0-D3(BJ)": 91.2, "LC-ωPBE-D3(BJ)": 105.4, "ωB97M-V in C-PCM": 89.2}, {"member": "Si(SiH₃)₃–SiH₃", "ωB97M-V": 135.7, "PBE0-D3(BJ)": 145.7, "r²SCAN-D4": 143.4, "LC-ωPBE-D3(BJ)": 153.3, "ωB97M-V in C-PCM": 143.4}]}]}